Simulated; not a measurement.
{"formula": "ScMg4Pt15", "space_group": "P4/mmm", "property": "Bader charges", "method": {"name": "r²SCAN, with Bader's analysis of the density", "program": "our DFT code", "known_error": "In our tests on over 100 crystals, our DFT code's and VASP's mean charges of an element differed by 0.01 e in the median, and by about 0.3 e at most, in perchlorates, where our DFT code's match a calculation with all the electrons."}, "notes": ["A Bader charge is not an oxidation state: in a salt it's usually smaller, and in an alloy it also counts how the atoms share the space.", "Our own script averages the atoms' charges, and gives any maximum of the density on a bond between two like atoms of a non-metal or metalloid to those atoms.", "Electrons between the atoms, as in an electride, count as an atom's unless the density has a maximum there.", "The values leave out spin–orbit coupling."], "structure": {"cell": {"a": 3.939, "c": 19.68}, "sites": [["Sc", "1a", 0, 0, 0], ["Mg", "2g", 0, 0, 0.202], ["Mg", "2g", 0, 0, 0.4002], ["Pt", "1c", 0.5, 0.5, 0], ["Pt", "2e", 0, 0.5, 0.5], ["Pt", "2h", 0.5, 0.5, 0.2013], ["Pt", "2h", 0.5, 0.5, 0.4006], ["Pt", "4i", 0, 0.5, 0.1017], ["Pt", "4i", 0, 0.5, 0.3009]], "relaxed_in": "r²SCAN", "starting_structure": "a guess, made by putting other elements into another crystal's structure, and relaxing or resizing it with learned potentials"}, "values": {"mean_charges_e": {"Sc": 1.71, "Mg": 1.66, "Pt": -0.56}, "mean_basin_volumes_Å3": {"Sc": 9.0, "Mg": 4.9, "Pt": 18.4}}, "ground_state": {"method": "r²SCAN", "program": "our DFT code", "energy_above_hull_meV_per_atom": 2, "magnetic_order": "none"}, "run_times": {"this_property": ["Our DFT code, r²SCAN single point with Bader charges (20 atoms, 864 k-points): 25 s on 16 vCPUs (AMD EPYC)."]}}